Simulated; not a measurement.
{"material": "Pa-3 MgTe₂(110) on F-43m InP(110)", "family": "junctions of semiconductors and insulators", "design": {"substrate": "InP", "film": "MgTe2", "fit": 1}, "method": "One abrupt interface between two stoichiometric slabs in vacuum, at 0 K, with the film strained to the substrate. Indices are on the axes of each space group's standard setting. Each crystal was relaxed beforehand in r²SCAN+rVV10 in VASP. The learned potential PET-MAD ranked its faces and endings, and with D3 chose the arrangement, and but for magnetic metals and some other magnets set the film's thinning and inner displacements and each slab's far face, which DFT holds as they are. r²SCAN+rVV10 in our DFT code (PAW, 480 eV, dipole correction) relaxed up to 6 Å on each side of the interface, and the same atoms of each slab alone, for up to three pairs of endings. The values are those of the pair with the highest work of separation less the cost of its two cuts, which is the potential's less what the bare slabs gain in DFT. Band edges are those of the unstrained bulk crystals in HSE06, plus any spin–orbit shift from r²SCAN in VASP, lined up by the atoms' potentials in each slab's middle, and followed to the interface along any field there.", "check_against_measurements": {"summary": "The valence offsets were compared with published measurements on 103 pairs, whatever face was measured, and the conduction offsets on 40, many of them derived from measured gaps. They were 0.91 and 0.93 eV off (root mean square). Half of the valence offsets were within 0.38 eV, but 19 missed by over 1 eV, and the worst by 3.9 eV. Sorted afterwards, those with a face that is said to be made neutral by a partly filled plane, or with a warning of a field, did no better than predicting no change, and those with a gap of over 6 eV were about 1.2 eV off. The work and the dipole are unchecked. About a fifth of the library was added after this comparison: most of its magnets, ordered alloys and semimetals, every crystal of over 24 atoms, and those with Pr, Nd or a noble gas.", "properties": {"valence offset": {"bar": "missed, with a mean error in a change of 0.92 eV, against a bar of 0.35 and 1.76 for predicting no change", "least_change_taken_as_resolved": "0.95 eV"}, "conduction offset": {"bar": "missed, with a mean error in a change of 0.70 eV, against a bar of 0.35 and 1.42 for predicting no change", "least_change_taken_as_resolved": "0.95 eV"}}}, "known_limit": "Our DFT code often warns that a k-mesh, which is shifted off Γ, lacks the crystal's symmetry. For 107 bulk crystals with that warning, the HSE06 gaps were within 0.1 eV of VASP's. Its effect on the slabs is untested.", "warnings": ["Nothing tests how far the two crystals would react in time, or whether this interface could be grown. Other faces, endings or oxygen contents can give very different values."], "caution": "Some of these results are doubtful; see the notes after them.", "substrate": {"formula": "InP", "space_group": "F-43m", "lattice_lengths_A": [5.886, 5.886, 5.886], "face": "(110)", "cells_in_the_ending": 1, "outer_planes_before_relaxing": "InP, InP at 2.1 Å", "on_the_relaxed_bare_face": "each element's outermost atom lies at a depth of 0.0 Å for P and 0.7 Å for In", "hse06_gap_eV": 1.38, "r2scan_rvv10_gap_without_spin_orbit_coupling_eV": 1.06, "spin_orbit_coupling_included": true, "bare_ionisation_energy_eV": 5.61, "bare_electron_affinity_eV": 4.23}, "film": {"formula": "MgTe2", "space_group": "Pa-3", "lattice_lengths_A": [7.043, 7.043, 7.043], "face": "(110)", "cells_in_the_ending": 1, "outer_planes_before_relaxing": "Te, Mg₂Te₂ at 1.1 Å, Te₂ at 2.4 Å (the cut goes through a plane of Te₂, and leaves it partly filled, with Te)", "on_the_relaxed_bare_face": "each element's outermost atom lies at a depth of 0.0 Å for Te and 1.5 Å for Mg", "note": "The lattice lengths are the unstrained crystal's, and the bare levels the strained film's.", "hse06_gap_eV": 1.74, "r2scan_rvv10_gap_without_spin_orbit_coupling_eV": 1.33, "spin_orbit_coupling_included": true, "bare_ionisation_energy_eV": 5.5, "bare_electron_affinity_eV": 3.76}, "fit": "1 cell of MgTe₂(110) on 3 of InP(110), with [001] along [1-1-2], in 73.5 Å² and 120 atoms; the film is strained by +2.4% and +2.4% in the plane and −1.3% along its normal", "values": {"valence_offset_eV": -0.01, "conduction_offset_eV": 0.35, "work_of_separation_J_per_m2": 0.77, "shortest_distance_across_A": 2.49, "interface_dipole_eV": -0.12, "alignment": "between types I and II, as the two valence edges are nearly level"}, "standard_errors": {}, "definitions": {"valence_offset_eV": "The film's valence edge less the substrate's.", "conduction_offset_eV": "The film's conduction edge less the substrate's.", "work_of_separation_J_per_m2": "The energy to part the interface into two relaxed slabs, with the film still strained.", "shortest_distance_across_A": "The shortest distance between an atom of the substrate and one of the film.", "interface_dipole_eV": "How far joining raises the film's levels against the substrate's, from where a common vacuum level puts them."}, "search": ["the learned potential PET-MAD, with D3's dispersion, relaxed 32 placings, and has a work of separation of 0.75 J/m² for this one", "InP ends, before relaxing and in one cell of its face, in InP, InP at 2.1 Å", "MgTe₂ ends, before relaxing and in one cell of its face, in Te, Mg₂Te₂ at 1.1 Å, Te₂ at 2.4 Å (the cut goes through a plane of Te₂, and leaves it partly filled, with Te)"], "other_endings": [], "bonding": "shortest distance across 2.49 Å (Te–P, the film's atom first); contacts within 1.17 times their covalent radii and 0.7 Å of both atoms' shortest: Te–P 1.4 per nm² at 2.49 Å, Mg–P 2.7 per nm² at 2.67–2.84 Å, Te–In 2.7 per nm² at 2.88–3.09 Å, Mg–In 1.4 per nm² at 3.12 Å", "structure": {"cell_A": [[4.162, 5.886, 0.0], [-8.324, 5.886, 0.0], [0.0, 0.0, 57.6]], "symbols": "In P In P In P In P In P In P In P In P In P In P In P In P In P In P In P In P In P In P In P In P In P In P In P In P In P In P In P In P In P In P In P In P In P Te Mg Mg Te Te Te Te Mg Mg Te Te Te Te Mg Mg Te Te Te Te Mg Mg Te Te Te Te Mg Mg Te Te Te Te Mg Mg Te Te Te Te Mg Mg Te Te Te Te Mg Mg Te Te Te Te Mg Mg Te Te Te", "substrate_atoms": 66, "positions_from_the_learned_potential_A": [[-4.16, 5.47, 7.36], [-2.08, 10.12, 6.7], [-2.08, 8.82, 8.92], [-4.16, 7.35, 9.02], [-4.16, 5.87, 11.11], [-2.08, 10.27, 11.05], [-2.08, 8.83, 13.16], [-4.16, 7.36, 13.16], [-4.16, 5.89, 15.24], [-2.08, 10.3, 15.24], [-2.08, 8.83, 17.32], [-4.16, 7.36, 17.32], [-4.16, 5.89, 19.4], [-2.08, 10.3, 19.4], [-2.08, 8.83, 21.48], [-4.16, 7.36, 21.48], [-4.11, 5.88, 23.53], [-6.21, 4.43, 23.59], [-1.97, 8.96, 25.78], [-4.1, 7.57, 25.45], [-4.11, 5.98, 27.32], [-5.98, 4.39, 28.0], [-4.16, 11.35, 7.36], [2.08, 4.23, 6.7], [-6.24, 8.82, 8.92], [0.0, 1.47, 9.02], [-4.16, 11.75, 11.11], [2.08, 4.38, 11.05], [2.08, 2.94, 13.16], [0.0, 1.47, 13.16], [0.0, 0.0, 15.24], [2.08, 4.41, 15.24], [2.08, 2.94, 17.32], [0.0, 1.47, 17.32], [0.0, 0.0, 19.4], [2.08, 4.41, 19.4], [2.08, 2.94, 21.48], [0.0, 1.47, 21.48], [-4.17, 11.76, 23.58], [2.04, 4.45, 23.49], [1.97, 2.88, 25.46], [-0.05, 1.33, 25.75], [-4.0, 11.58, 27.94], [2.04, 4.34, 27.55], [-0.0, 5.47, 7.36], [-2.08, 4.23, 6.7], [-2.08, 2.93, 8.92], [0.0, 7.35, 9.02], [0.0, 5.87, 11.11], [-2.08, 4.38, 11.05], [-2.08, 2.94, 13.16], [-0.0, 7.36, 13.16], [0.0, 5.89, 15.24], [-2.08, 4.41, 15.24], [-2.08, 2.94, 17.32], [-0.0, 7.36, 17.32], [0.0, 5.89, 19.4], [-2.08, 4.41, 19.4], [-2.08, 2.94, 21.48], [-0.0, 7.36, 21.48], [-0.06, 5.89, 23.56], [-2.08, 4.34, 23.61], [-2.09, 2.86, 25.73], [-0.02, 7.3, 25.68], [-0.14, 5.7, 27.67], [-2.22, 4.31, 27.82], [3.32, 5.52, 50.9], [-3.88, 4.59, 49.24], [0.45, 1.65, 49.38], [-3.04, 7.39, 49.74], [-0.26, 7.67, 49.8], [2.11, 4.09, 48.82], [-6.39, 5.43, 48.34], [0.48, 6.14, 47.38], [-3.76, 8.89, 47.32], [-1.2, 1.84, 47.14], [-1.96, 4.49, 47.22], [-5.31, 6.71, 46.08], [-1.16, 8.18, 45.97], [0.48, 1.66, 44.82], [-3.68, 4.6, 44.82], [1.17, 4.59, 44.82], [-4.37, 10.51, 44.82], [-2.07, 6.89, 43.69], [-2.07, 2.48, 43.49], [-3.68, 9.02, 42.36], [0.48, 6.08, 42.36], [-5.31, 4.76, 42.36], [-6.21, 7.39, 42.36], [-1.13, 3.79, 41.23], [3.02, 5.26, 41.03], [-3.68, 4.6, 39.9], [0.48, 1.66, 39.9], [-2.99, 7.53, 39.9], [-0.21, 7.56, 39.9], [2.09, 3.95, 38.78], [-6.23, 5.43, 38.57], [0.48, 6.08, 37.44], [-3.68, 9.02, 37.44], [-1.15, 1.82, 37.44], [-2.05, 4.45, 37.44], [-5.29, 6.74, 36.32], [-1.14, 8.2, 36.11], [0.48, 1.66, 34.98], [-3.68, 4.6, 34.99], [1.17, 4.59, 34.98], [-4.37, 10.51, 34.99], [-2.02, 6.94, 33.81], [-2.1, 2.48, 33.72], [-3.69, 9.22, 32.38], [0.58, 6.08, 32.54], [-5.31, 4.73, 32.48], [-5.97, 7.41, 32.8], [-1.36, 4.0, 31.52], [3.14, 5.36, 30.9], [-3.85, 4.27, 29.93], [0.23, 1.85, 31.05], [-3.2, 7.43, 29.89], [-0.35, 7.3, 30.06], [-6.34, 8.17, 28.97]], "relaxed_positions_A": [[-4.16, 5.47, 7.36], [-2.08, 10.12, 6.7], [-2.08, 8.82, 8.92], [-4.16, 7.35, 9.02], [-4.16, 5.87, 11.11], [-2.08, 10.27, 11.05], [-2.08, 8.83, 13.16], [-4.16, 7.36, 13.16], [-4.16, 5.89, 15.24], [-2.08, 10.3, 15.24], [-2.08, 8.83, 17.32], [-4.16, 7.36, 17.32], [-4.16, 5.89, 19.4], [-2.08, 10.3, 19.4], [-2.08, 8.83, 21.48], [-4.16, 7.36, 21.48], [-4.11, 5.88, 23.53], [-6.21, 4.43, 23.59], [-1.97, 8.97, 25.79], [-4.1, 7.58, 25.44], [-4.07, 5.96, 27.3], [-5.96, 4.4, 28.0], [-4.16, 11.35, 7.36], [2.08, 4.23, 6.7], [-6.24, 8.82, 8.92], [0.0, 1.47, 9.02], [-4.16, 11.75, 11.11], [2.08, 4.38, 11.05], [2.08, 2.94, 13.16], [0.0, 1.47, 13.16], [0.0, 0.0, 15.24], [2.08, 4.41, 15.24], [2.08, 2.94, 17.32], [0.0, 1.47, 17.32], [0.0, 0.0, 19.4], [2.08, 4.41, 19.4], [2.08, 2.94, 21.48], [0.0, 1.47, 21.48], [-4.17, 11.75, 23.57], [2.03, 4.44, 23.49], [1.96, 2.88, 25.47], [-0.05, 1.32, 25.74], [-3.98, 11.59, 27.92], [2.06, 4.35, 27.55], [-0.0, 5.47, 7.36], [-2.08, 4.23, 6.7], [-2.08, 2.93, 8.92], [0.0, 7.35, 9.02], [0.0, 5.87, 11.11], [-2.08, 4.38, 11.05], [-2.08, 2.94, 13.16], [0.0, 7.36, 13.16], [0.0, 5.89, 15.24], [-2.08, 4.41, 15.24], [-2.08, 2.94, 17.32], [0.0, 7.36, 17.32], [0.0, 5.89, 19.4], [-2.08, 4.41, 19.4], [-2.08, 2.94, 21.48], [0.0, 7.36, 21.48], [-0.06, 5.89, 23.56], [-2.08, 4.34, 23.62], [-2.09, 2.86, 25.73], [-0.03, 7.3, 25.68], [-0.13, 5.71, 27.67], [-2.2, 4.28, 27.83], [3.32, 5.53, 50.96], [-3.87, 4.61, 49.3], [0.46, 1.67, 49.43], [-3.04, 7.41, 49.79], [-0.25, 7.69, 49.86], [2.12, 4.1, 48.88], [-6.38, 5.45, 48.39], [0.49, 6.16, 47.44], [-3.76, 8.9, 47.38], [-1.2, 1.85, 47.2], [-1.96, 4.51, 47.28], [-5.31, 6.72, 46.14], [-1.15, 8.2, 46.03], [0.48, 1.68, 44.87], [-3.68, 4.62, 44.88], [1.17, 4.6, 44.87], [-4.37, 10.52, 44.87], [-2.07, 6.91, 43.75], [-2.06, 2.5, 43.54], [-3.67, 9.04, 42.42], [0.48, 6.1, 42.42], [-5.31, 4.78, 42.41], [-6.2, 7.41, 42.41], [-1.13, 3.81, 41.29], [3.03, 5.28, 41.08], [-3.68, 4.62, 39.95], [0.48, 1.68, 39.96], [-2.99, 7.55, 39.96], [-0.21, 7.58, 39.96], [2.1, 3.97, 38.83], [-6.23, 5.44, 38.62], [0.49, 6.1, 37.5], [-3.68, 9.04, 37.5], [-1.15, 1.83, 37.5], [-2.04, 4.46, 37.49], [-5.29, 6.75, 36.37], [-1.13, 8.22, 36.16], [0.48, 1.68, 35.04], [-3.68, 4.62, 35.04], [1.17, 4.6, 35.04], [-4.37, 10.52, 35.04], [-2.01, 6.96, 33.85], [-2.09, 2.49, 33.76], [-3.68, 9.23, 32.43], [0.61, 6.08, 32.55], [-5.3, 4.76, 32.51], [-5.98, 7.43, 32.82], [-1.36, 4.01, 31.56], [3.13, 5.35, 30.95], [-3.86, 4.28, 29.92], [0.21, 1.85, 31.06], [-3.21, 7.46, 29.86], [-0.36, 7.3, 30.07], [-6.35, 8.19, 28.96]], "largest_force_eV_per_A": 0.034}, "notes_on_the_results": {"warnings": ["MgTe₂'s bare levels, and so the dipole, are those of its partly filled plane, and may be far from a real surface's. So may the line-up, where the crystals hardly bond.", "The joined cell has rearranged, moving an atom of Te in MgTe₂ by 1.7 Å, and another search could end elsewhere."]}, "run_times": ["structure search with the learned potential PET-MAD and D3 (120 atoms): 237 s on 16 vCPUs (AMD EPYC).", "r²SCAN+rVV10 potentials and edges of a bulk crystal in our DFT code, 2 runs (2 to 12 atoms): 6 to 13 s each on 16 vCPUs (AMD EPYC, Intel Xeon).", "HSE06 band edges of a bulk crystal in our DFT code, 2 runs (2 to 12 atoms): 18 to 19 s each on 16 vCPUs (AMD EPYC, Intel Xeon).", "r²SCAN+rVV10 relaxation of a slab in our DFT code, 3 runs (54 to 120 atoms): 40 to 159 s each on 16 vCPUs (AMD EPYC).", "r²SCAN+rVV10 single point of a slab in our DFT code, 3 runs (54 to 120 atoms): 29 to 146 s each on 16 vCPUs (AMD EPYC, Intel Xeon)."]}